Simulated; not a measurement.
{"film": "amorphous In–Ga–Zn oxide (In:Ga:Zn = 3:1:1)", "defect": "one added O", "series": "Added O atoms in amorphous In–Ga–Zn oxide (In:Ga:Zn = 3:1:1), from site to site", "method": "Plane-wave PAW DFT in our DFT code, at the one k-point (¼, ¼, ¼) and at the film's own fixed lattice. r²SCAN found the structures, with the middle of a smooth cutoff at 330 eV in the searches and then at 540 eV. HSE06, DD-PBE0 and HISS are single points at those structures, at 510 eV. DD-PBE0 has 1/ε∞ = 0.26 of exact exchange, by the film's calculated ε∞, and HISS is a double range-separated hybrid. An even number of electrons was relaxed without spin, and then tested for a lower magnetic state in r²SCAN, but in the hybrids only at a peroxide's saddles with a narrow gap. \"HSE06, relaxed\" is no single point, but has each structure converged again in HSE06. At each charge DFT relaxed starting structures about the site. Where a first round of those gave a form of the wanted sort, with an even number of electrons, a learned potential proposed more. The lowest form of that sort was taken, which needn't be the lowest in the cell. Where hops were searched, it then settled, step by step, into any lower minimum that it reaches with its charge kept, either over less than 0.2 eV or, if that minimum is no hop away, by a way no higher than its lowest hop. The film wasn't annealed about it. At −2 the added O is an oxide ion like the rest, and is taken to be the one that is left over when all O are matched to the perfect film's sites by the least movement. At 0 two O are bonded, as a peroxide. The first starts lay within about 3.5 Å of the chosen O, and were followed wherever they relaxed to. The charge −1, which has one hole within 4.2 Å of the added O, was searched from their forms. A single hole counts as trapped if two atoms have at least 0.45 of its spin in r²SCAN, by Hirshfeld's moments. r²SCAN tends to spread a hole, and to distort the film too little about it. It may find none where a hybrid would, and the hybrids' single points may bind one too weakly. That, or a missed form, would make the correlation energy U too low. So a hole was also relaxed in HSE06 directly, with the metals pushed back from one O near the defect, and the spin set there. It began from r²SCAN's lowest minimum, or from the form with no hole, and r²SCAN's starts may include its result. In \"HSE06, relaxed\", levels and comparisons between sites take the lower of the two forms, unless that hole went over 4.2 Å away. Where it's over 0.1 eV the lower, those comparisons leave out the other methods' values that involve this charge, as a film's means always do. They leave out those values in every method where HSE06's hole didn't stay at the defect, and r²SCAN's lies over 0.2 eV above one that spread or went elsewhere. A hop moves the defect by over 1.5 Å, or changes which anions are bonded to each other. It keeps its charge all the way, and in r²SCAN has a barrier back of at least 0.15 eV. Ways on which the charge leaves for a band weren't aimed at, and don't count. An oxide ion often moves by pushing on the next, so any O within 3 Å of it may make that move. But where the spare's own place moves no more than 1.5 Å, it's called a rearrangement, and isn't ranked among the ion's hops. A peroxide's paths were searched without spin, so a lower one on which its two holes part would be missed. A hop's barrier is r²SCAN's highest saddle over the start, with no zero-point energy or correction for images. Where it has several, those within 0.1 eV of that one were tested too, and some lower ones, as where its prefactor is large. So was every saddle at which a peroxide's bond is over 1.6 Å long, or shared with a third O, as the hybrids raise those. Its rate adds the waiting time over any of them that lengthens the wait by a quarter or more in some method. An untested one may still be the slowest. A rate is along that one way, and counts no time in any minimum but the start. A hop's end may fall further. A single hop may be undone, so these aren't the activation energies of diffusion. Climbing-image nudged elastic bands (NEBs) ran towards the likeliest neighbouring minima. A saddle was sought at each hump, and any that converged was relaxed down both sides, until saddles, or NEBs with no hump, joined the two ends, or a few rounds had run. The lowest hops found are given, with each sort of end in turn. Rates are from harmonic transition-state theory with quantum modes and no thermal expansion, times Skodje and Truhlar's tunnelling factor for a parabolic barrier. A prefactor is one saddle's rate divided by exp(−barrier/kT), so it includes the zero-point energy, which the barrier leaves out. Every method's rate has r²SCAN's prefactor, in which any other mode within 15 cm⁻¹ of zero counts as 15. The modes are the whole cell's, at the lower cutoff. Structures and charges are r²SCAN's. A way that was still unjoined after a few rounds of NEBs was dropped, unless those put it under every joined hop, in which case more were run. In, Ga and Zn count as bonded to O, F or N within 2.65, 2.35 and 2.5 Å, and to Cl within 0.35 more. Two anions are bonded within 2.1 Å, or 2.3 with Cl. A metal's count of O leaves out an added O₂. Its bond to O is broken or made if it passes that length by 0.15 Å on both sides.", "film's_making": "The film is modelled by 8 cubic, periodic and stoichiometric cells of 168 atoms, with no surface and no hydrogen of their own. A learned potential cooled each from a melt, at 10 K/ps from 1,900 to 700 K, at no pressure. r²SCAN relaxed the cells to zero pressure, though a cube keeps a shear stress of about 1 GPa, and aged them: it put a vacancy (neutral, and +2) or a proton at each O, or a hydride beside each metal atom, relaxed, undid that and relaxed again, and kept any form that was over 0.04 eV lower with no O–O or metal–metal bond. A wider search can still find lower ones. A sputtered or ALD film isn't made so, and its structure may differ.", "known_errors": "At 14 sites of seven such defects in two compositions, r²SCAN's search was repeated with about twice the starts and paths. Two, of F and Cl in an O's place, found lower starts and hadn't ended. Of the others' 14 lowest barriers, eight stayed within 0.05 eV, and six fell, by 3 to 23%, so a lower hop is often missed. Converged again in cells four times as large, in r²SCAN at the lower cutoff, 13 barriers moved by 0.06 eV (root mean square; 4% of their mean), and one of them by about 20%. Another, which moves 26 atoms, didn't converge there. At the same structures, 94 r²SCAN barriers, none of them O₂'s, differed in VASP by 0.05 eV (root mean square; 4% of their mean), and the oxide ion's by 9%. Against the RPA at the same structures, 131 barriers of F, Cl, N₂ and the oxide ion differed by 8% in r²SCAN, 4% in HSE06, 5% in DD-PBE0 and 14% in HISS (root mean squares, over their mean of 1.3 eV). But 31 of a peroxide were on average 5% under the RPA's in r²SCAN, and 28% over it in HSE06, 33% in DD-PBE0 and 55% in HISS. These defects' prefactors weren't tested, and nor was the harmonic approximation.", "lab_check": "We know of no measured barrier or rate that is surely this defect's, so these values are unchecked.", "cell": {"atoms": "In42 Ga14 Zn14 O98", "side_Å": 13.07, "film's_density_g/cm³": 6.27}, "site": "cell 5, site 107, an O that was chosen at random, apart from its cell's others", "charges": [{"charge": "−2", "start": {"it_is": "an oxide ion", "its_anions": [{"atom": "O", "its_metals_(and_how_many_O_each_has)": "Ga at 1.88 Å (4 O), In at 2.10 Å (6 O), In at 2.11 Å (5 O)", "Bader_charge_e": -1.3}]}, "search": "22 relaxations at neighbouring places, 19 NEBs and 14 saddles, some of which may be the same", "hops": [{"hop": "the spare oxide ion moves on", "the_spare's_place_moves,_whichever_O_takes_it,_by_Å": 2.25, "saddles_on_the_way": 3, "film's_change": {"furthest_move": "O by 2.25 Å", "move_over_0.5_Å": "6 O, 2 Zn, 1 Ga and 2 In", "bonds_broken": "2 In–O, 1 Ga–O and 2 Zn–O", "bonds_made": "4 In–O, 1 Ga–O and 3 Zn–O"}, "saddle": {"its_unstable_mode_moves_most": "O", "moving_O's_metals": "In at 2.02 Å (5 O), In at 2.14 Å (5 O)", "atoms_within_3.5_Å_of_the_moving_O_xyz": "O 0.00 0.00 0.00; In -0.52 -0.12 1.95; In -0.87 0.28 -1.94; Zn 2.15 1.25 0.74; O 0.04 -2.18 1.75; In -0.94 -2.65 0.02; O 0.54 1.78 -2.14; O -1.20 -1.79 -1.85; O -1.70 1.72 2.07; O 3.15 0.23 -0.53; O -2.86 0.91 -1.32; O 1.16 2.55 1.78", "imaginary_wavenumber_cm⁻¹": 125}, "end": {"it_is": "an oxide ion", "its_anions": [{"atom": "O", "its_metals_(and_how_many_O_each_has)": "In at 2.05 Å (5 O), Zn at 2.05 Å (5 O), In at 2.19 Å (5 O)", "Bader_charge_e": -1.27}]}, "end_over_the_start_eV": {"r²SCAN": 1.34, "HSE06": 1.27, "DD-PBE0": 1.27, "HISS": 1.2, "HSE06, relaxed": 1.27}, "barrier_eV": {"r²SCAN": 1.52, "HSE06": 1.47, "DD-PBE0": 1.47, "HISS": 1.42, "HSE06, relaxed": 1.48}, "barrier's_range_across_methods": {"eV": 0.1, "percent_of_their_mean": 7}, "zero-point_change_eV": 0.03, "rates": {"100 °C": {"prefactor_THz": 0.77, "log10_of_the_rate_per_second": {"r²SCAN": -8.6, "HSE06": -8.0, "DD-PBE0": -8.0, "HISS": -7.3, "HSE06, relaxed": -8.2}, "range_in_decades": 1.4}, "250 °C": {"prefactor_THz": 0.91, "log10_of_the_rate_per_second": {"r²SCAN": -2.7, "HSE06": -2.2, "DD-PBE0": -2.2, "HISS": -1.7, "HSE06, relaxed": -2.3}, "range_in_decades": 1.0}, "400 °C": {"prefactor_THz": 0.98, "log10_of_the_rate_per_second": {"r²SCAN": 0.6, "HSE06": 1.0, "DD-PBE0": 1.0, "HISS": 1.4, "HSE06, relaxed": 0.9}, "range_in_decades": 0.8}}}, {"hop": "the spare oxide ion moves on", "the_spare's_place_moves,_whichever_O_takes_it,_by_Å": 4.14, "saddles_on_the_way": 4, "film's_change": {"furthest_move": "O by 2.62 Å", "move_over_0.5_Å": "4 O, 1 Zn and 1 Ga", "bonds_broken": "3 In–O, 1 Ga–O and 1 Zn–O", "bonds_made": "6 In–O, 1 Ga–O and 2 Zn–O"}, "saddle": {"its_unstable_mode_moves_most": "O", "moving_O's_metals": "In at 2.14 Å (5 O), In at 2.17 Å (5 O), In at 2.37 Å (6 O)", "atoms_within_3.5_Å_of_the_moving_O_xyz": "O 0.00 0.00 0.00; In 1.23 -1.74 -0.06; In -0.82 1.96 0.43; In -2.03 -1.09 0.54; Ga 1.61 1.53 -1.13; Zn 1.70 0.71 1.92; O 1.36 2.26 0.61; O -0.61 -2.58 0.56; O 2.51 -0.13 -1.05; O -0.17 2.17 -1.64; O -2.34 0.84 1.28; O -2.20 -0.34 -1.73; O 2.38 -1.06 1.57; In -0.73 0.62 -2.98; O 0.26 1.18 3.17", "imaginary_wavenumber_cm⁻¹": 85}, "end": {"it_is": "an oxide ion", "its_anions": [{"atom": "O", "its_metals_(and_how_many_O_each_has)": "Zn at 2.06 Å (5 O), In at 2.23 Å (5 O), In at 2.24 Å (6 O), In at 2.30 Å (6 O)", "Bader_charge_e": -1.31}]}, "end_over_the_start_eV": {"r²SCAN": 1.85, "HSE06": 1.93, "DD-PBE0": 1.94, "HISS": 2.12, "HSE06, relaxed": 1.93}, "barrier_eV": {"r²SCAN": 2.12, "HSE06": 2.18, "DD-PBE0": 2.2, "HISS": 2.4, "HSE06, relaxed": 2.17}, "barrier's_range_across_methods": {"eV": 0.29, "percent_of_their_mean": 13}, "zero-point_change_eV": -0.04, "rates": {"100 °C": {"prefactor_THz": 14.0, "log10_of_the_rate_per_second": {"r²SCAN": -15.4, "HSE06": -16.3, "DD-PBE0": -16.5, "HISS": -19.3, "HSE06, relaxed": -16.2}, "range_in_decades": 3.9}, "250 °C": {"prefactor_THz": 12.0, "log10_of_the_rate_per_second": {"r²SCAN": -7.3, "HSE06": -7.9, "DD-PBE0": -8.1, "HISS": -10.1, "HSE06, relaxed": -7.9}, "range_in_decades": 2.8}, "400 °C": {"prefactor_THz": 11.0, "log10_of_the_rate_per_second": {"r²SCAN": -2.8, "HSE06": -3.3, "DD-PBE0": -3.4, "HISS": -5.0, "HSE06, relaxed": -3.2}, "range_in_decades": 2.1}}}], "barriers_of_the_other_hops_that_were_found,_in_r²SCAN_at_the_lower_cutoff_eV": [2.12, 2.47, 2.56]}, {"charge": "0", "start": {"it_is": "a peroxide ion", "bonds": ["O–O at 1.464 Å"], "its_anions": [{"atom": "O", "its_metals_(and_how_many_O_each_has)": "Zn at 1.94 Å (4 O), In at 2.22 Å (5 O)", "Bader_charge_e": -0.69}, {"atom": "O", "its_metals_(and_how_many_O_each_has)": "In at 2.17 Å (5 O), In at 2.26 Å (6 O), In at 2.53 Å (6 O)", "Bader_charge_e": -0.7}]}, "search": "36 relaxations at neighbouring places, 27 NEBs and 32 saddles, some of which may be the same", "hops": [{"hop": "the O–O bond passes to another pair of O", "saddles_on_the_way": 2, "film's_change": {"furthest_move": "O by 1.87 Å", "move_over_0.5_Å": "2 O, 1 In and 1 Zn", "bonds_made": "1 Ga–O and 1 Zn–O"}, "saddle": {"its_unstable_mode_moves_most": "O", "bonds": ["O–O at 1.959 Å", "O–O at 1.945 Å"], "its_anions": [{"atom": "O", "its_metals_(and_how_many_O_each_has)": "Zn at 2.01 Å (5 O), In at 2.21 Å (6 O)", "Bader_charge_e": -0.66}, {"atom": "O", "its_metals_(and_how_many_O_each_has)": "Ga at 1.99 Å (6 O), In at 2.15 Å (6 O), In at 2.32 Å (6 O)", "Bader_charge_e": -1.06}, {"atom": "O", "its_metals_(and_how_many_O_each_has)": "In at 2.09 Å (5 O), In at 2.17 Å (6 O), Zn at 2.27 Å (5 O)", "Bader_charge_e": -1.05}], "moving_O's_metals": "Zn at 2.01 Å (5 O), In at 2.21 Å (6 O)", "atoms_within_3.5_Å_of_the_moving_O_xyz": "O 0.00 0.00 0.00; O -1.85 0.45 -0.41; O 1.87 0.00 0.57; Zn -0.10 0.92 -1.79; In 0.78 1.78 1.05; In -1.18 -2.59 0.30; O -0.85 1.20 2.49; In -2.51 0.16 1.54; O 1.17 2.42 -1.31; O -0.60 -2.40 -1.79; O -1.90 -1.72 2.13; O 0.92 -3.19 0.44; O 0.60 0.16 -3.41", "imaginary_wavenumber_cm⁻¹": 317}, "end": {"it_is": "a peroxide ion", "bonds": ["O–O at 1.517 Å"], "its_anions": [{"atom": "O", "its_metals_(and_how_many_O_each_has)": "Zn at 2.11 Å (5 O), In at 2.21 Å (7 O)", "Bader_charge_e": -0.67}, {"atom": "O", "its_metals_(and_how_many_O_each_has)": "Ga at 2.01 Å (6 O), In at 2.21 Å (7 O), In at 2.37 Å (6 O)", "Bader_charge_e": -0.8}]}, "end_over_the_start_eV": {"r²SCAN": 0.51, "HSE06": 0.54, "DD-PBE0": 0.54, "HISS": 0.58, "HSE06, relaxed": 0.55}, "barrier_eV": {"r²SCAN": 1.08, "HSE06": 1.46, "DD-PBE0": 1.5, "HISS": 1.82, "HSE06, relaxed": 1.48}, "barrier's_range_across_methods": {"eV": 0.74, "percent_of_their_mean": 51}, "zero-point_change_eV": -0.06, "rates": {"100 °C": {"prefactor_THz": 25.0, "log10_of_the_rate_per_second": {"r²SCAN": -1.1, "HSE06": -6.4, "DD-PBE0": -6.9, "HISS": -11.2, "HSE06, relaxed": -6.5}, "range_in_decades": 10.0}, "250 °C": {"prefactor_THz": 19.0, "log10_of_the_rate_per_second": {"r²SCAN": 2.9, "HSE06": -0.8, "DD-PBE0": -1.2, "HISS": -4.3, "HSE06, relaxed": -1.0}, "range_in_decades": 7.2}, "400 °C": {"prefactor_THz": 16.0, "log10_of_the_rate_per_second": {"r²SCAN": 5.2, "HSE06": 2.3, "DD-PBE0": 2.0, "HISS": -0.4, "HSE06, relaxed": 2.2}, "range_in_decades": 5.6}}}], "barriers_of_the_other_hops_that_were_found,_in_r²SCAN_at_the_lower_cutoff_eV": [1.44, 1.56, 1.59, 1.61, 1.81, 2.06, 2.18], "notes": ["While its hops were searched, it settled 0.26 eV under the first search's lowest form, in r²SCAN, and they start from there.", "In r²SCAN, HSE06, DD-PBE0, HISS and relaxed HSE06, another charge's lowest form lies under the top of every hop that was found, so it may sooner change its charge in a film that has free electrons. Doing so in place may take more."]}], "note_on_the_runs": "A run of rough relaxations has up to four, with the time of all and the steps of the longest.", "run_times": ["rough r²SCAN relaxations of a search, in our DFT code, 20 runs (169 atoms): 414 to 2,941 s each on 4 vCPUs (AMD EPYC, Intel Xeon).", "rough r²SCAN bands, with their saddles and descents, in our DFT code, 46 runs (169 atoms): 226 to 7,422 s each on 4 vCPUs (AMD EPYC, Intel Xeon).", "r²SCAN saddle search and single point, in our DFT code, 3 runs (169 atoms): 475 to 955 s each on 8 vCPUs (Intel Xeon).", "single points in HSE06, DD-PBE0, HISS, with the search for lower states, in our DFT code, 6 runs (169 atoms): 41 to 54 s each on one H100.", "HSE06 saddle search and single point, in our DFT code, 3 runs (169 atoms): 31 to 42 s each on one H100.", "r²SCAN relaxation and single point, in our DFT code, 3 runs (169 atoms): 549 to 685 s each on 8 vCPUs (Intel Xeon).", "HSE06 relaxation and single point, in our DFT code, 3 runs (169 atoms): 23 to 29 s each on one H100.", "the whole cell's rough r²SCAN force constants, by finite differences, in our DFT code, 5 runs (169 atoms): 197 to 221 s each on one H100."]}